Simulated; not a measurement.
{"formula": "Mg3MoN3", "space_group": "Cmcm", "property": "phonon spectrum", "method": {"name": "harmonic phonons by finite displacements in r²SCAN", "program": "The DFT code for the forces and phonopy 4.13 for the interpolation, with our own scripts for the force constants and sums", "known_error": "In our tests of r²SCAN on magnetic insulators, mostly with a U, the highest optical frequency at Γ, without any longitudinal shift, was typically 1% from the measured one and at worst 35% (17 crystals), and the entropy, which lacks the spins' part, up to 22% too low (4)."}, "notes": ["The force constants are from frozen waves at 8 distinct wavevectors, on a superlattice that is at least 15 Å across.", "The sums over the modes are given whether or not the crystal survives to each temperature, and leave out anharmonicity, thermal expansion and the spins' part.", "An instability between the calculated wavevectors could be missed, as could a weak one to a uniform strain.", "The Debye temperature is that of a Debye spectrum with the same mean frequency, and can lie far from the usual one, which rests on the sound waves.", "Wavevectors q are in the reciprocal axes of the conventional cell.", "The remaining notes are on the crystal's structure and ground state.", "r²SCAN can choose the wrong magnetic order, or give one to a crystal that really has none."], "caution": "Some of these results are doubtful; see the notes after them.", "structure": {"cell": {"a": 8.281, "b": 9.067, "c": 4.449}, "sites": [["Mg", "4c", 0, 0.1077, 0.25], ["Mg", "8g", 0.24, 0.3799, 0.25], ["Mo", "4c", 0, 0.6603, 0.25], ["N", "4c", 0, 0.8719, 0.25], ["N", "8g", 0.2275, 0.6198, 0.25]], "relaxed_in": "r²SCAN", "starting_structure": "a guess, made by putting other elements into a known structure and scaling its cell"}, "values": {"has_imaginary_modes": false, "highest_frequency_cm-1": 828, "optical_frequencies_at_gamma_cm-1": [126, 132, 140, 182, 198, 214, 239, 259, 259, 269, 271, 272, 273, 281, 282, 291, 321, 331, 351, 352, 358, 368, 372, 392, 398, 405, 409, 416, 425, 435, 475, 477, 545, 614, 642, 675, 705, 764, 828], "frequencies_at_zone_boundary_cm-1": {"q = (1/2, 1/2, 0)": [57, 100, 106, 109, 170, 171, 188, 210, 223, 232, 241, 246, 268, 269, 270, 271, 288, 300, 310, 325, 336, 347, 348, 350, 376, 387, 391, 392, 407, 420, 422, 423, 450, 464, 540, 553, 610, 616, 690, 756, 789, 812], "q = (0, 0, 1/2)": [113, 113, 132, 132, 177, 177, 195, 195, 236, 236, 237, 237, 269, 269, 294, 294, 298, 298, 303, 303, 309, 309, 348, 348, 377, 377, 378, 378, 402, 402, 416, 416, 474, 474, 537, 537, 664, 664, 672, 672, 786, 786], "q = (1, 0, 0)": [117, 131, 153, 161, 169, 170, 185, 199, 214, 219, 230, 243, 258, 265, 284, 298, 299, 310, 311, 312, 318, 332, 335, 342, 355, 367, 393, 395, 415, 415, 439, 451, 467, 496, 498, 521, 601, 647, 700, 750, 763, 817], "q = (1/2, 1/2, 1/2)": [126, 126, 148, 148, 173, 173, 210, 210, 237, 237, 247, 247, 263, 263, 278, 278, 285, 285, 307, 307, 343, 343, 346, 346, 376, 376, 390, 390, 405, 405, 414, 414, 454, 454, 546, 546, 619, 619, 735, 735, 769, 769], "q = (1, 0, 1/2)": [142, 142, 162, 162, 170, 170, 222, 222, 231, 231, 257, 257, 272, 272, 282, 282, 287, 287, 310, 310, 325, 325, 347, 347, 378, 378, 390, 390, 400, 400, 406, 406, 475, 475, 529, 529, 650, 650, 713, 713, 775, 775]}, "dispersion_cm-1": {"(ζ, 0, 0)": {"ζ = 0": [0, 0, 0, 126, 132, 140, 182, 198, 214, 239, 259, 259, 269, 271, 272, 273, 281, 282, 291, 321, 331, 351, 352, 358, 368, 372, 392, 398, 405, 409, 416, 425, 435, 475, 477, 545, 614, 642, 675, 705, 764, 828], "ζ = 1/2*": [88, 122, 124, 134, 145, 156, 167, 204, 223, 235, 245, 249, 257, 268, 273, 287, 288, 307, 308, 333, 341, 341, 346, 358, 360, 373, 396, 398, 402, 422, 424, 429, 446, 467, 543, 547, 613, 631, 654, 757, 784, 815], "ζ = 1": [117, 131, 153, 161, 169, 170, 185, 199, 214, 219, 230, 243, 258, 265, 284, 298, 299, 310, 311, 312, 318, 332, 335, 342, 355, 367, 393, 395, 415, 415, 439, 451, 467, 496, 498, 521, 601, 647, 700, 750, 763, 817]}, "(0, ζ, 0)": {"ζ = 0": [0, 0, 0, 126, 132, 140, 182, 198, 214, 239, 259, 259, 269, 271, 272, 273, 281, 282, 291, 321, 331, 351, 352, 358, 368, 372, 392, 398, 405, 409, 416, 425, 435, 475, 477, 545, 614, 642, 675, 705, 764, 828], "ζ = 1/2*": [55, 73, 89, 130, 164, 170, 183, 205, 222, 235, 236, 256, 261, 263, 277, 280, 286, 300, 303, 310, 327, 336, 348, 353, 374, 381, 392, 400, 406, 412, 429, 445, 455, 472, 484, 536, 607, 666, 703, 709, 765, 819], "ζ = 1": [117, 131, 153, 161, 169, 170, 185, 199, 214, 219, 230, 243, 258, 265, 284, 298, 299, 310, 311, 312, 318, 332, 335, 342, 355, 367, 393, 395, 415, 415, 439, 451, 467, 496, 498, 521, 601, 647, 700, 750, 763, 817]}, "(0, 0, ζ)": {"ζ = 0": [0, 0, 0, 126, 132, 140, 182, 198, 214, 239, 259, 259, 269, 271, 272, 273, 281, 282, 291, 321, 331, 351, 352, 358, 368, 372, 392, 398, 405, 409, 416, 425, 435, 475, 477, 545, 614, 642, 675, 705, 764, 828], "ζ = 1/4*": [78, 79, 104, 140, 143, 167, 194, 206, 227, 233, 246, 247, 251, 275, 278, 279, 283, 293, 311, 316, 321, 324, 344, 360, 370, 387, 392, 395, 398, 414, 414, 422, 439, 483, 497, 552, 627, 656, 671, 694, 765, 815], "ζ = 1/2": [113, 113, 132, 132, 177, 177, 195, 195, 236, 236, 237, 237, 269, 269, 294, 294, 298, 298, 303, 303, 309, 309, 348, 348, 377, 377, 378, 378, 402, 402, 416, 416, 474, 474, 537, 537, 664, 664, 672, 672, 786, 786]}}, "density_of_states": {"bin_width_cm-1": 50, "percent_of_modes": [0, 2, 7, 7, 11, 15, 13, 13, 10, 4, 4, 0, 4, 3, 2, 4, 1]}, "mean_frequency_cm-1": 364, "mean_frequency_by_element_cm-1": {"Mg": 288, "Mo": 208, "N": 491}, "debye_temperature_of_the_mean_frequency_K": 698, "widest_gap_cm-1": 46, "branch_groups": [{"branches": 36, "range_cm-1": [0, 555], "kinetic_energy_percent": {"Mg": 50, "N": 35, "Mo": 15}}, {"branches": 6, "range_cm-1": [601, 828], "kinetic_energy_percent": {"N": 91}}], "zero_point_energy_meV_per_atom": 67.6, "vibrational_free_energy_meV_per_atom": {"50 K": 68, "100 K": 67, "200 K": 60, "298 K": 45, "600 K": -35, "1000 K": -196}, "vibrational_entropy_J_per_K_mol_atoms": {"50 K": 0.6, "100 K": 3.1, "200 K": 10.6, "298 K": 17.4, "600 K": 32.4, "1000 K": 44.6}, "isochoric_heat_capacity_J_per_K_mol_atoms": {"50 K": 1.6, "100 K": 6.6, "200 K": 15.0, "298 K": 19.1, "600 K": 23.1, "1000 K": 24.3}, "isochoric_specific_heat_at_298_K_J_per_g_K": 0.634, "mean_on_site_force_constant_N_per_m": {"Mg": 128, "Mo": 368, "N": 223}, "rms_displacement_along_one_axis_at_298_K_Å": null, "rms_displacement_along_one_axis_at_0_K_Å": null, "rms_displacement_by_axis_at_298_K_Å": null}, "ground_state": {"method": "r²SCAN", "program": "dft", "energy_above_hull_meV_per_atom": 217, "magnetic_order": "antiferromagnetic"}, "notes_on_the_results": {"notes": ["With so small a gap the electrons are smeared by 0.15 eV, as a metal's are, which can put some of them across it.", "The band gap in r²SCAN is too small for Born charges, so the LO–TO splitting is left out near Γ, and the top of each band of modes may be too low. So may the highest frequency, and any gap between the bands may be too wide or not be real.", "No mode is imaginary at the wavevectors that were calculated. Between them the interpolation dips to 31i cm⁻¹ in a few modes, which is probably its own error. Calculated directly at q = (0, 1/4, 0), where it gave 29i, the lowest mode is 37 cm⁻¹.", "The zone's boundary is listed only where a wave doubles the cell. The softest mode there has 54% of its kinetic energy on Mo, 31% on Mg and 15% on N, and moves the atoms mostly along b.", "The displacements are unsettled and may be far off, and the sums at 50 to 200 K are less sure than the rest, since they rest on the longest waves, which the interpolation makes too soft.", "The forces are those of its calculated antiferromagnetic order at 0 K.", "The dispersion's lines are in the reciprocal axes of the conventional cell, and run from Γ up to the wave that doubles the primitive cell. A point with * is interpolated, which is least sure for the lowest branches, and can make a real mode imaginary. Here the interpolation may well make the lowest modes too soft. Without the LO–TO splitting, its longitudinal modes may be too low at ζ = 0, and any interpolated point is less sure.", "The remaining notes are on the crystal's structure and ground state.", "Calculated moments can open a gap as narrow as this crystal's in one that is really a metal, as r²SCAN's do in TaSe₂, though a real gap may also be wider."]}, "run_times": {"this_property": ["r²SCAN single point, 83 runs (spin-polarised): from 20 s (14 atoms, 512 k-points) to 9.5 min (56 atoms, 128 k-points) on 16 vCPUs, summing to 3.9 h.", "r²SCAN single point, 8 runs (112 atoms, 64 k-points, spin-polarised): 4.6 to 14 min each on 32 vCPUs, summing to 66 min.", "phonopy, phonon spectrum and thermal properties from given force constants (14 atoms): 3 s on 4 vCPUs (AMD EPYC).", "phonopy, phonon density of states from given force constants (14 atoms): 3 s on 4 vCPUs (AMD EPYC).", "phonopy, phonon dispersion from given force constants (14 atoms): 2 s on 4 vCPUs (AMD EPYC).", "Together these used 97 vCPU-hours."]}}